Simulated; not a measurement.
{"formula": "Fr2KPbF6", "space_group": "Fm-3m", "property": "a calculation that gave no result", "of": {"calculation": "magnetocrystalline anisotropy", "settings": {"functional": "r2SCAN", "self-consistent": false}}, "method": {"name": "magnetocrystalline anisotropy, for the crystal as relaxed in r²SCAN", "program": "dft"}, "notes": ["The remaining notes are on the crystal's structure and ground state.", "Nearly all the compounds of Fr from which the hull is built are copies of like elements' compounds, so a missing competing phase is likelier than usual.", "r²SCAN can choose the wrong magnetic order, or give one to a crystal that really has none."], "caution": "The crystal's structure or ground state is in some doubt; see the notes after the results.", "structure": {"cell": {"a": 9.593}, "sites": [["Fr", "8c", 0.25, 0.25, 0.25], ["K", "4a", 0, 0, 0], ["Pb", "4b", 0.5, 0.5, 0.5], ["F", "24e", 0.2665, 0, 0]], "relaxed_in": "r²SCAN", "starting_structure": "a guess, made by putting other elements into another crystal's structure, with its cell estimated from like compounds, by learned potentials and a fit to DFT's volumes"}, "ground_state": {"method": "r²SCAN", "program": "dft", "energy_above_hull_meV_per_atom": 16, "magnetic_order": "antiferromagnetic", "kind_of_order_is_decided_in_this_method": false}, "notes_on_the_results": {"notes": ["The anisotropy is not settled, since the spins' response to spin–orbit coupling could not be solved in second variation. Self-consistent runs, which don't need that response, weren't made.", "The remaining notes are on the crystal's structure and ground state.", "The magnetic order is undecided, since the lowest states are too close to rank with confidence.", "The gap depends on the order: in r²SCAN and on the same k-points, another state, with a net moment of 1.0 μB per formula unit, has a gap that is 0.30 eV narrower.", "Where a spin is spread over several atoms, as here, the gap in r²SCAN was typically about half of HSE06's in our tests.", "By the formula's charges, its Pb has a partly filled s shell, so in the real crystal those ions may split into two valences, and have no moments. In our tests the lowest forms of BaBiO₃, SrBiO₃ and BiO₂ had two Bi sites and no moments."]}, "run_times": {"this_calculation": ["r²SCAN single point with force-theorem magnetic anisotropy, stopped by an error (20 atoms, 32 k-points, spin-polarised): 54 s on 16 vCPUs (Intel Xeon).", "r²SCAN single point (20 atoms, 32 k-points, spin-polarised): 35 s on 4 vCPUs (Intel Xeon).", "pymatgen, Ewald sums of magnetic dipoles: 1 s on 4 vCPUs (AMD EPYC).", "Together these used 17 vCPU-minutes."]}}